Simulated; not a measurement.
{"series": "Clusters of 5 atoms on Si(111), with one H on each top Si atom", "what_changes": "the metal", "about": "These values are gathered from the members' own records, and the series may have further members that aren't given here. A pair of members is compared in the methods that have both. The methods disagree on it if two put it in opposite orders, each by more than any stated margin, and it's otherwise too close to tell if one is within that margin. Signs are counted likewise. A percentage is null where the mean size is within the margin. Agreement between methods doesn't show that they're right.", "quantities": [{"quantity": "heaped less flat, for the whole cluster (positive if flat is lower), in eV", "methods_and_checks": ["Slab DFT in our DFT code, on the lowest flat and heaped clusters that a search with learned potentials and DFT found. Each semilocal method relaxed those, and any hybrid's or VASP's values are single points. A positive binding is a gain. One that breaks or much stretches a bond of the slab counts as reacted, and is used only where no other was found, or where most clusters react. A cluster is heaped if an atom sits on top of others, or stands over 1.2 Å above one and clearly further from the slab, so an upright one counts. Any other is called flat, and can be tilted, puckered or even three-dimensional. Either may be a saddle. This method missed our own marks against measurements. In r²SCAN+rVV10, dimers' binding on metals had a median error of 47% (0.09 eV; always guessing the measured median gives 34%), too strong in 6 of 14, with the right sign in 10 of 11 changes over 0.1 eV. Lone atoms' binding, nearly all on metals, had a median error of 26% (0.53 eV; always guessing the measured median gives 15%), too strong in 21 of 26, with the right sign in 48 of 62 changes over 0.1 eV. Whether the flat cluster of six is the lower gave the observed wetting in 50 of 59 pairs, and wrongly said 'wets' in 9 and 'does not wet' in 0, while guessing that metals alone are wetted gets 50. No nitride, silica or passivated face was among these. The search can miss a form's lowest cluster, and the slab, its mesh or a sheet's cell can be too small. A search of twice the effort from another seed, on 25 random pairs whose surface mostly stays intact, ended over 0.1 eV lower for 8 of 129 structures and as much higher for 1 (by at most 1.2 eV, or 11% of that one's binding against free atoms). It found 6 forms that the first hadn't, and missed 3. With a denser mesh (and a metal one layer thicker) or a wider sheet, the binding per atom of 12 clusters of four against free atoms moved by at most 0.09 eV (2%). Heaped less flat moved by at most 0.11 eV (10% of its mean size), but for one case whose new search missed the lowest heap, by 2.0 eV."], "members": [{"member": "Ag", "note": "Its flat form's atoms differ in height by 1.2 Å, so that form isn't a level layer. Its own record lists doubts.", "r²SCAN+rVV10": 0.03, "PBEsol": 0.06}, {"member": "Al", "note": "A reacted structure lies 2.6 eV lower in r²SCAN+rVV10. Its own record lists doubts.", "r²SCAN+rVV10": -0.11, "rev-vdW-DF2": -0.2}, {"member": "Bi", "note": "Its own record lists doubts.", "r²SCAN+rVV10": -1.06, "PBEsol": -1.14, "rev-vdW-DF2": -0.94}, {"member": "In", "note": "A reacted structure lies 0.5 eV lower in r²SCAN+rVV10. Its own record lists doubts.", "r²SCAN+rVV10": -0.22, "PBEsol": -0.32, "rev-vdW-DF2": -0.17}, {"member": "Mg", "note": "A reacted structure lies 2.0 eV lower in r²SCAN+rVV10. Its own record lists doubts.", "r²SCAN+rVV10": -0.22, "rev-vdW-DF2": -0.07}, {"member": "Sb", "note": "Its own record lists doubts.", "r²SCAN+rVV10": -0.97, "PBEsol": -1.03, "rev-vdW-DF2": -0.85}, {"member": "Sn", "note": "A reacted structure lies 0.4 eV lower in r²SCAN+rVV10. In PBEsol its lone adatom is another, from a wider search. Its own record lists doubts.", "r²SCAN+rVV10": -0.96, "PBEsol": -1.15, "rev-vdW-DF2": -0.97}, {"member": "Zn", "note": "Its flat form's atoms differ in height by 0.8 Å, so that form isn't a level layer. Its own record lists doubts.", "r²SCAN+rVV10": -0.17, "PBEsol": -0.05, "rev-vdW-DF2": -0.11}], "agreement": {"margin": 0.05, "all methods": {"on_each_member's_sign": {"agree": 6, "disagree": 0, "too_close_to_tell": 2}, "on_each_pair's_order": {"agree": 18, "disagree": 2, "too_close_to_tell": 6}}, "rev-vdW-DF2 against r²SCAN+rVV10": {"on_each_member's_sign": {"agree": 7, "disagree": 0}, "on_each_pair's_order": {"agree": 13, "disagree": 2, "too_close_to_tell": 6}, "mean_difference": 0.0571, "mean_absolute_difference_as_percent_of_the_mean_size": 16.2, "mean_absolute_difference_in_changes_between_members_as_percent_of_their_mean_size": 20.2}, "PBEsol against r²SCAN+rVV10": {"on_each_member's_sign": {"agree": 4, "disagree": 0, "too_close_to_tell": 2}, "on_each_pair's_order": {"agree": 12, "disagree": 0, "too_close_to_tell": 3}, "mean_difference": -0.0467, "mean_absolute_difference_as_percent_of_the_mean_size": 17.0, "mean_absolute_difference_in_changes_between_members_as_percent_of_their_mean_size": 22.8}}}, {"quantity": "binding per atom, against lone adatoms, in eV"}, {"quantity": "energy per atom over the bulk metal, in eV", "methods_and_checks": ["Slab DFT in our DFT code, on the lowest flat and heaped clusters that a search with learned potentials and DFT found. Each semilocal method relaxed those, and any hybrid's or VASP's values are single points. A positive binding is a gain. One that breaks or much stretches a bond of the slab counts as reacted, and is used only where no other was found, or where most clusters react. A cluster is heaped if an atom sits on top of others, or stands over 1.2 Å above one and clearly further from the slab, so an upright one counts. Any other is called flat, and can be tilted, puckered or even three-dimensional. Either may be a saddle. This method missed our own marks against measurements. In r²SCAN+rVV10, dimers' binding on metals had a median error of 47% (0.09 eV; always guessing the measured median gives 34%), too strong in 6 of 14, with the right sign in 10 of 11 changes over 0.1 eV. Lone atoms' binding, nearly all on metals, had a median error of 26% (0.53 eV; always guessing the measured median gives 15%), too strong in 21 of 26, with the right sign in 48 of 62 changes over 0.1 eV. Whether the flat cluster of six is the lower gave the observed wetting in 50 of 59 pairs, and wrongly said 'wets' in 9 and 'does not wet' in 0, while guessing that metals alone are wetted gets 50. No nitride, silica or passivated face was among these. The search can miss a form's lowest cluster, and the slab, its mesh or a sheet's cell can be too small. A search of twice the effort from another seed, on 25 random pairs whose surface mostly stays intact, ended over 0.1 eV lower for 8 of 129 structures and as much higher for 1 (by at most 1.2 eV, or 11% of that one's binding against free atoms). It found 6 forms that the first hadn't, and missed 3. With a denser mesh (and a metal one layer thicker) or a wider sheet, the binding per atom of 12 clusters of four against free atoms moved by at most 0.09 eV (2%). Heaped less flat moved by at most 0.11 eV (10% of its mean size), but for one case whose new search missed the lowest heap, by 2.0 eV."], "members": [{"member": "Ag", "note": "Its flat form's atoms differ in height by 1.2 Å, so that form isn't a level layer. Its own record lists doubts.", "r²SCAN+rVV10": 1.49, "PBEsol": 1.32, "rev-vdW-DF2": 1.28}, {"member": "Al", "note": "A reacted structure lies 2.6 eV lower in r²SCAN+rVV10. Its own record lists doubts.", "r²SCAN+rVV10": 1.76, "rev-vdW-DF2": 1.49}, {"member": "Cu", "note": "A reacted structure lies 2.4 eV lower in r²SCAN+rVV10. Its own record lists doubts.", "r²SCAN+rVV10": 1.54, "PBEsol": 1.37, "rev-vdW-DF2": 1.4}, {"member": "Mg", "note": "A reacted structure lies 2.0 eV lower in r²SCAN+rVV10. Its own record lists doubts.", "r²SCAN+rVV10": 1.27, "PBEsol": 1.16, "rev-vdW-DF2": 0.98}, {"member": "Zn", "note": "Its flat form's atoms differ in height by 0.8 Å, so that form isn't a level layer. Its own record lists doubts.", "r²SCAN+rVV10": 1.24, "PBEsol": 1.15, "rev-vdW-DF2": 0.85}], "agreement": {"margin": 0.04, "all methods": {"on_each_member's_sign": {"agree": 5, "disagree": 0}, "on_each_pair's_order": {"agree": 9, "disagree": 0, "too_close_to_tell": 1}}, "rev-vdW-DF2 against r²SCAN+rVV10": {"on_each_member's_sign": {"agree": 5, "disagree": 0}, "on_each_pair's_order": {"agree": 9, "disagree": 0, "too_close_to_tell": 1}, "mean_difference": -0.26, "mean_absolute_difference_as_percent_of_the_mean_size": 17.8, "mean_absolute_difference_in_changes_between_members_as_percent_of_their_mean_size": 44.3}, "PBEsol against r²SCAN+rVV10": {"on_each_member's_sign": {"agree": 4, "disagree": 0}, "on_each_pair's_order": {"agree": 5, "disagree": 0, "too_close_to_tell": 1}, "mean_difference": -0.135, "mean_absolute_difference_as_percent_of_the_mean_size": 9.7, "mean_absolute_difference_in_changes_between_members_as_percent_of_their_mean_size": 26.8}}}]}